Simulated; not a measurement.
{"formula": "BaHfH6", "space_group": "P2/c", "property": "Bader charges", "method": {"name": "r²SCAN, with Bader's analysis of the density", "program": "our DFT code", "known_error": "In our tests on over 100 crystals, our DFT code's and VASP's mean charges of an element differed by 0.01 e in the median, and by about 0.3 e at most, in perchlorates, where our DFT code's match a calculation with all the electrons."}, "notes": ["Sites are numbered by element in the order of the structure's list, and are given only where an element's atoms differ by 0.05 e or more.", "A Bader charge is not an oxidation state: in a salt it's usually smaller, and in an alloy it also counts how the atoms share the space.", "Our own script averages the atoms' charges, and gives any maximum of the density on a bond between two like atoms of a non-metal or metalloid to those atoms.", "The values leave out spin–orbit coupling.", "The remaining notes are on the crystal's structure and ground state.", "The gap in r²SCAN is typically 20 to 30% too narrow, by our tests."], "structure": {"cell": {"a": 6.761, "b": 4.352, "c": 6.878, "beta": 116.86}, "sites": [["Ba", "2e", 0, 0.1351, 0.25], ["Hf", "2f", 0.5, 0.51, 0.25], ["H", "4g", 0.1905, 0.3541, 0.6613], ["H", "4g", 0.3154, 0.1595, 0.1143], ["H", "4g", 0.3935, 0.3232, 0.4491]], "relaxed_in": "r²SCAN", "starting_structure": "a guess, made by putting other elements into another crystal's structure, and relaxing or resizing it with learned potentials"}, "values": {"mean_charges_e": {"Ba": 1.44, "Hf": 2.14, "H": -0.6}, "charges_of_unlike_sites_e": {"H1": -0.63, "H2": -0.58, "H3": -0.58}, "mean_basin_volumes_Å3": {"Ba": 24.4, "Hf": 12.8, "H": 8.8}}, "ground_state": {"method": "r²SCAN", "program": "our DFT code", "energy_above_hull_meV_per_atom": 0, "magnetic_order": "none"}, "run_times": {"this_property": ["Our DFT code, r²SCAN single point with Bader charges (16 atoms, 224 k-points): 7 s on 16 vCPUs (Intel Xeon)."]}}